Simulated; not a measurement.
{"formula": "Ra2InSbO6", "space_group": "Fm-3m", "property": "orbital make-up of the electronic states", "method": {"name": "r²SCAN, with Löwdin's projections of the states", "program": "our DFT code", "known_error": "In our tests on 61 crystals, our DFT code and VASP agreed within 0.05 eV on a centre and 1 point on a share nine times in ten, but another choice of orbitals often changes a share by 10 to 60% of itself, and typically moves a centre by 0.1 eV, or by 0.3 for an early metal's d and 0.7 for a metal's p."}, "notes": ["Our DFT code projects the states on free atoms' orbitals, made orthogonal by Löwdin's method, and our own script averages over energy, so counts and shares are approximate.", "A shell's centre is the mean energy of the middle 80% of its filled states, over all its element's atoms, and its marks are the means around their 10% and 90% points. Its count includes its share of the bonds, so a formally empty shell has one too.", "What a shell has below the lowest energy that is counted, as in the 2s bands of N, O and F, is left out, so its count can be short.", "Energies are from the valence-band top, and states are counted down to −12 eV, or −17 for In 5s and Sb 5s. A shell may have gaps between its marks, so its centre is a mean and needn't be a level. Weight in a distant band can pull a mark far out, and the centre too.", "The shares of the highest filled and the lowest empty state are means over any states that are degenerate with them. Those within 0.3 eV can differ, since a flatter band nearby can outweigh that state.", "The rest of the states lies in shells that aren't named, such as most elements' outer s, or in no orbital, as between the atoms. Most metals' empty p shells aren't projected on, so their neighbours' counts and shares take in part of that weight.", "The empty d shell of Ra is projected on for the shares, and not for the counts.", "The d shell of Ra is wide enough to take in part of the neighbours' states, so its weight in the filled states can be too high.", "These states are calculated without spin–orbit coupling, which would split In 5p and Sb 5p.", "The remaining notes are on the crystal's structure and ground state.", "Nearly all the compounds of Ra from which the hull is built are copies of like elements' compounds, so a missing competing phase is likelier than usual.", "The gap of an oxide of Zn, Cd, In or tetravalent Sn in r²SCAN is often half the real one."], "structure": {"cell": {"a": 8.392}, "sites": [["Ra", "8c", 0.25, 0.25, 0.25], ["In", "4a", 0, 0, 0], ["Sb", "4b", 0.5, 0.5, 0.5], ["O", "24e", 0.2607, 0, 0]], "relaxed_in": "r²SCAN", "starting_structure": "a guess, made by putting other elements into another crystal's structure, with its cell estimated from like compounds, by learned potentials and a fit to DFT's volumes"}, "values": {"filled_shells": {"In 5s": {"electrons_per_atom": 0.5, "centre_eV": -5.61, "lower_mark_eV": -10.1, "upper_mark_eV": -2.6}, "In 5p": {"electrons_per_atom": 0.8, "centre_eV": -3.87, "lower_mark_eV": -8.4, "upper_mark_eV": -1.3}, "Sb 5s": {"electrons_per_atom": 0.7, "centre_eV": -7.65, "lower_mark_eV": -9.0, "upper_mark_eV": -6.4}, "Sb 5p": {"electrons_per_atom": 1.1, "centre_eV": -4.21, "lower_mark_eV": -6.2, "upper_mark_eV": -2.4}, "O 2p": {"electrons_per_atom": 5.2, "centre_eV": -1.57, "lower_mark_eV": -5.1, "upper_mark_eV": -0.3}}, "shares_within_0.3_eV_of_the_valence_band_top_percent": {"O 2p": 96, "Ra 6d": 1, "the rest": 3}, "shares_within_0.3_eV_of_the_conduction_band_bottom_percent": {"In 5s": 36, "Sb 5s": 26, "O 2p": 10, "the rest": 28}, "shares_of_the_highest_filled_state_percent": {"O 2p": 99, "the rest": 1}, "shares_of_the_lowest_empty_state_percent": {"In 5s": 38, "Sb 5s": 27, "O 2p": 3, "the rest": 31}}, "ground_state": {"method": "r²SCAN", "program": "our DFT code", "energy_above_hull_meV_per_atom": 0, "magnetic_order": "none"}, "run_times": {"this_property": ["Our DFT code, r²SCAN single point with density of states, 2 runs (10 atoms, 5×5×5 k-mesh, 12×12×12 k-mesh for the density of states): 9 to 10 s each on 16 vCPUs (Intel Xeon).", "Of these, the runs added for the analysis of the shells (methods run: r²SCAN) used 2.7 vCPU-minutes.", "Of these, the runs added for the analysis of the band edges (methods run: r²SCAN) used 2.4 vCPU-minutes.", "A calculation may also rest on runs that weren't added for it."]}}